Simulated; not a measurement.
{"formula": "MnNbS5", "space_group": "P2_1/m", "property": "altermagnetism and spin splitting", "method": {"name": "r²SCAN+rVV10", "program": "dft", "known_error": "Its classing of a given order agreed with a second analysis for all 137 antiferromagnets in our tests, so it is as sure as the calculated order and structure."}, "notes": ["These values belong to the calculated collinear order, which may well not be the real one, and another order would have others.", "In the calculated order, spins are opposed in half of the Mn–Mn pairs at 3.32 Å and in all at 3.37 Å. The real crystal's pattern can be another.", "The remaining notes are on the crystal's structure and ground state.", "Without a U, r²SCAN+rVV10 can turn an insulating sulfide or selenide with moments into a metal, as r²SCAN did GaV₄S₈ in our tests, though most such metals had no gap in HSE06 either.", "r²SCAN+rVV10 can give a metal moments that are too large, or that the real one lacks, and can choose the wrong order."], "caution": "The crystal's structure or ground state is in some doubt; see the notes after the results.", "structure": {"cell": {"a": 8.806, "b": 3.365, "c": 9.985, "beta": 114.89}, "sites": [["Mn", "2e", 0.0673, 0.25, 0.3923], ["Nb", "2e", 0.7765, 0.25, 0.8642], ["S", "2e", 0.0118, 0.25, 0.131], ["S", "2e", 0.1325, 0.25, 0.6487], ["S", "2e", 0.3408, 0.25, 1.0154], ["S", "2e", 0.4598, 0.25, 0.2414], ["S", "2e", 0.7369, 0.25, 0.5918]], "relaxed_in": "r²SCAN+rVV10", "starting_structure": "a guess, made by putting other elements into a structure that a learned potential had relaxed, and scaling its cell"}, "values": {"is_altermagnet": false, "largest_spin_moment_within_a_sphere_μB": 3.2}, "ground_state": {"method": "r²SCAN+rVV10", "program": "dft", "energy_above_hull_meV_per_atom": 5, "magnetic_order": "antiferromagnetic"}, "notes_on_the_results": {"notes": ["It isn't an altermagnet, since a translation takes one spin's atoms to the other's, which makes the two spins' bands the same at every k-point. None of the orders that were searched is one.", "The remaining notes are on the crystal's structure and ground state.", "A non-collinear magnetic order, of which none was calculated, is likely to be lower.", "In its magnetic order, a distortion strains the crystal by up to 0.3% and shifts atoms by up to 0.03 Å, which is averaged out in the structure that is given."]}}